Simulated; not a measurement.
{"formula": "V6InSi", "space_group": "Pm-3", "property": "magnetocrystalline anisotropy and orbital moments", "method": {"name": "r²SCAN with spin–orbit coupling, in the projected form, by second variation, summed by tetrahedra, without the spins' canting", "program": "dft", "known_error": "On 20 ferromagnetic metals in our tests, given their measured structures and orders, it had the measured easy direction for 16 and the anisotropy constant within a factor of two for 10, but another order can reverse its sign. r²SCAN has no unique form for spins that can tilt. On 60 random magnets with small cells, in the DFT code but with smearing, older PAW data and coarser k-meshes, the spin–orbit part in its multicollinear form, which we trust less, differed from the projected form's by a median of 21%, and had the other sign for 6."}, "notes": ["The anisotropy is for 0 K, and includes the dipolar energy. We haven't tested the orbital moments against measurements.", "The remaining notes are on the crystal's structure and ground state.", "r²SCAN can give a metal moments that are too large, or that the real one lacks, and can choose the wrong order."], "caution": "The crystal's structure or ground state is in some doubt; see the notes after the results.", "values": {"anisotropy_constant_MJ_per_m3": 0.1, "anisotropy_energy_meV_per_magnetic_atom": 0.037, "easy_axis": "b", "hard_axis": "a", "direction_is_clear_of_the_k_point_error": true, "orbital_moments_μB": {"spins along b": {"V": -0.01}, "spins along c": {"V": -0.009}}}, "structure": {"cell": {"a": 4.83}, "sites": [["V", "6f", 0.2655, 0, 0.5], ["In", "1a", 0, 0, 0], ["Si", "1b", 0.5, 0.5, 0.5]], "relaxed_in": "r²SCAN", "starting_structure": "a guess, made by putting other elements into a structure that a learned potential had relaxed, and scaling its cell"}, "ground_state": {"method": "r²SCAN", "program": "dft", "energy_above_hull_meV_per_atom": 105, "magnetic_order": "antiferromagnetic", "kind_of_order_is_decided_in_this_method": false}, "notes_on_the_results": {"notes": ["In the calculated order, spins are opposed in all of the V–V pairs at 2.26 Å and in all at 2.56 Å. The real crystal's pattern can be another.", "Spin–orbit coupling is added to the collinear state by second variation. In r²SCAN the spin moments within atomic spheres are V ±0.95, ±0.49 and ±0.25 μB. The magnetic atoms are taken to be those of V.", "The easiest direction is b. Spins along c cost 0.0366 meV per magnetic atom more, and along a, the hardest, 0.0837. The barrier between the first two is K = 0.104 MJ/m³, to within about 0.010 from the k-points and how they are summed. The order has less symmetry than the crystal, and this is for the domain whose spins are reversed by the shortest step along b and kept by that along a.", "In meV per magnetic atom, the energy along c less that along b is made of +0.0289 from spin–orbit coupling in second variation with smearing, +0.0068 from removing the smearing and +0.0008 from the dipolar fields between the atoms (without a sample's shape). Half the change in each element's spin–orbit energy is V +0.0240, In +0.0050, Si −0.0001. That splits what two elements cause together equally between them, and would add up to the first part if second order were exact.", "Orbital moments are means over a site's atoms, projected on orthogonalised (Löwdin) atomic orbitals, in second variation, and positive where parallel to the atom's spin.", "The dipolar part is summed over the spin density of the run without spin–orbit coupling. It leaves out each atom's field on itself, taking an atom to be all the points that lie nearest to it. With touching spheres as the atoms, it would be +0.0009 meV per magnetic atom, in place of +0.0008.", "In its projected form, r²SCAN sees the spin density only along the direction that is being tested, so a tilt of the spins away from that direction has no exchange field. Symmetry lets the spins cant when they lie along some of these directions. The projected form leaves out the energy of that canting, which can exceed the whole anisotropy, and reverse its sign.", "The finest k-mesh has 1,728 points. The directions' energies are summed on it by tetrahedra, which have no smearing but converge more slowly with the k-mesh. The density, the spin and orbital moments and the elements' shares have a Gaussian smearing of 0.1 eV. The PAW data and the cutoff, of 429 eV, are the defaults of the DFT code.", "The remaining notes are on the crystal's structure and ground state.", "The magnetic order is undecided, since the lowest states are too close to rank with confidence.", "In its magnetic order, a distortion strains the crystal by up to 0.7% and shifts atoms by up to 0.02 Å, which is averaged out in the structure that is given."]}, "run_times": {"this_property": ["r²SCAN single point (16 atoms, 216 k-points, spin-polarised): 46 s on 8 vCPUs (Intel Xeon).", "NumPy and SciPy, dipolar sum over the spin density: 6 s on 8 vCPUs (Intel Xeon).", "r²SCAN single point with force-theorem magnetic anisotropy, continued from the converged state (16 atoms, 216 k-points, 1,728-point k-mesh for the non-self-consistent bands, spin-polarised): 6.2 min on 8 vCPUs (Intel Xeon).", "Together these used 57 vCPU-minutes."]}}